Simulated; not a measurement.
{"material": "C2/c SrAl₄O₇(100) on I-42m Cu₂CdGeSe₄(001)", "family": "junctions of semiconductors and insulators", "design": {"substrate": "Cu2CdGeSe4", "film": "SrAl4O7", "fit": 1}, "method": "One abrupt interface between two stoichiometric slabs in vacuum, at 0 K, with the film strained to the substrate. Indices are on the axes of each space group's standard setting. Each crystal was relaxed beforehand in r²SCAN+rVV10 in VASP. The learned potential PET-MAD ranked its faces and endings, and with D3 chose the arrangement, and but for magnetic metals and some other magnets set the film's thinning and inner displacements and each slab's far face, which DFT holds as they are. r²SCAN+rVV10 in our DFT code (PAW, 480 eV, dipole correction) relaxed up to 6 Å on each side of the interface, and the same atoms of each slab alone, for up to three pairs of endings. The values are those of the pair with the highest work of separation less the cost of its two cuts, which is the potential's less what the bare slabs gain in DFT. Band edges are those of the unstrained bulk crystals in HSE06, plus any spin–orbit shift from r²SCAN in VASP, lined up by the atoms' potentials in each slab's middle, and followed to the interface along any field there.", "check_against_measurements": {"summary": "The valence offsets were compared with published measurements on 103 pairs, whatever face was measured, and the conduction offsets on 40, many of them derived from measured gaps. They were 0.91 and 0.93 eV off (root mean square). Half of the valence offsets were within 0.38 eV, but 19 missed by over 1 eV, and the worst by 3.9 eV. Sorted afterwards, those with a face that is said to be made neutral by a partly filled plane, or with a warning of a field, did no better than predicting no change, and those with a gap of over 6 eV were about 1.2 eV off. The work and the dipole are unchecked. About a fifth of the library was added after this comparison: most of its magnets, ordered alloys and semimetals, every crystal of over 24 atoms, and those with Pr, Nd or a noble gas.", "properties": {"valence offset": {"bar": "missed, with a mean error in a change of 0.92 eV, against a bar of 0.35 and 1.76 for predicting no change", "least_change_taken_as_resolved": "0.95 eV"}, "conduction offset": {"bar": "missed, with a mean error in a change of 0.70 eV, against a bar of 0.35 and 1.42 for predicting no change", "least_change_taken_as_resolved": "0.95 eV"}}}, "warnings": ["Nothing tests how far the two crystals would react in time, or whether this interface could be grown. Other faces, endings or oxygen contents can give very different values."], "caution": "Some of these results are doubtful; see the notes after them.", "substrate": {"formula": "Cu2CdGeSe4", "space_group": "I-42m", "lattice_lengths_A": [5.754, 5.754, 11.037], "face": "(001)", "cells_in_the_ending": 1, "outer_planes_before_relaxing": "Cu, Se₂ at 1.3 Å, CdGe at 2.8 Å (the cut goes through a plane of Cu₂, and leaves it partly filled, with Cu)", "on_the_relaxed_bare_face": "each element's outermost atom lies at a depth of 0.0 Å for Cu, 0.1 Å for Se, 1.5 Å for Cd and 1.6 Å for Ge", "hse06_gap_eV": 0.83, "r2scan_rvv10_gap_without_spin_orbit_coupling_eV": 0.17, "spin_orbit_coupling_included": true, "bare_ionisation_energy_eV": 5.3, "bare_electron_affinity_eV": 4.47}, "film": {"formula": "SrAl4O7", "space_group": "C2/c", "lattice_lengths_A": [13.008, 9.011, 5.534], "face": "(100)", "cells_in_the_ending": 1, "outer_planes_before_relaxing": "SrO, Al₂O₄ at 1.5 Å, Al₂O₂ at 2.2 Å (the cut goes through a plane of Sr₂O₂, and leaves it partly filled, with SrO)", "on_the_relaxed_bare_face": "each element's outermost atom lies at a depth of 0.0 Å for O, 0.3 Å for Sr and 1.1 Å for Al", "note": "The lattice lengths are the unstrained crystal's, and the bare levels the strained film's.", "hse06_gap_eV": 5.59, "r2scan_rvv10_gap_without_spin_orbit_coupling_eV": 4.42, "spin_orbit_coupling_included": true, "bare_ionisation_energy_eV": 6.17, "bare_electron_affinity_eV": 0.57}, "fit": "2 cells of SrAl₄O₇(100) on 3 of Cu₂CdGeSe₄(001), with [001] along [100], in 99.3 Å² and 240 atoms; the film is strained by +4.0% and −4.2% in the plane and +0.4% along its normal", "values": {"valence_offset_eV": -1.63, "conduction_offset_eV": 3.14, "work_of_separation_J_per_m2": 0.44, "shortest_distance_across_A": 1.96, "interface_dipole_eV": -0.76, "alignment": "straddling (type I), with the lower conduction edge in Cu₂CdGeSe₄ and the higher valence edge in Cu₂CdGeSe₄"}, "standard_errors": {}, "definitions": {"valence_offset_eV": "The film's valence edge less the substrate's.", "conduction_offset_eV": "The film's conduction edge less the substrate's.", "work_of_separation_J_per_m2": "The energy to part the interface into two relaxed slabs, with the film still strained.", "shortest_distance_across_A": "The shortest distance between an atom of the substrate and one of the film.", "interface_dipole_eV": "How far joining raises the film's levels against the substrate's, from where a common vacuum level puts them."}, "search": ["the learned potential PET-MAD, with D3's dispersion, relaxed 32 placings, and has a work of separation of 0.48 J/m² for this one", "Cu₂CdGeSe₄ ends, before relaxing and in one cell of its face, in Cu, Se₂ at 1.3 Å, CdGe at 2.8 Å (the cut goes through a plane of Cu₂, and leaves it partly filled, with Cu)", "SrAl₄O₇ ends, before relaxing and in one cell of its face, in SrO, Al₂O₄ at 1.5 Å, Al₂O₂ at 2.2 Å (the cut goes through a plane of Sr₂O₂, and leaves it partly filled, with SrO)"], "other_endings": [], "bonding": "shortest distance across 1.96 Å (O–Cu, the film's atom first); contacts within 1.17 times their covalent radii and 0.7 Å of both atoms' shortest: O–Cu 1.0 per nm² at 1.96 Å, Sr–Se 3.0 per nm² at 3.11–3.40 Å, Sr–Cu 1.0 per nm² at 3.33 Å", "structure": {"cell_A": [[5.754, 0.0, 0.0], [0.0, 17.262, 0.0], [0.0, 0.0, 53.76]], "symbols": "Cu Se Se Cd Ge Se Se Cu Cu Se Se Cd Ge Se Se Cu Cu Se Se Cd Ge Se Se Cu Cu Se Se Cd Ge Se Se Cu Cu Se Se Cd Ge Se Se Cu Cu Se Se Cd Ge Se Se Cu Cu Se Se Cd Ge Se Se Cu Cu Se Se Cd Ge Se Se Cu Cu Se Se Cd Ge Se Se Cu Cu Se Se Cd Ge Se Se Cu Cu Se Se Cd Ge Se Se Cu Cu Se Se Cd Ge Se Se Cu Sr O O O Al Al O O Al Al O O O O Al Al O O Al Al O O Sr Sr O O O O Al Al O O Al Al O O O O Al Al O O Al Al O O Sr Sr O O O O Al Al O O Al Al O O O O Al Al O O Al Al O O Sr O Sr O O O Al Al O O Al Al O O O O Al Al O O Al Al O O Sr Sr O O O O Al Al O O Al Al O O O O Al Al O O Al Al O O Sr Sr O O O O Al Al O O Al Al O O O O Al Al O O Al Al O O Sr O", "substrate_atoms": 96, "positions_from_the_learned_potential_A": [[2.88, 0.01, 6.86], [1.17, 4.33, 6.91], [4.6, 1.44, 6.92], [2.87, 2.88, 8.37], [5.75, 17.26, 8.44], [4.41, 4.42, 9.93], [1.34, 1.33, 9.93], [5.75, 2.88, 11.18], [2.88, 5.75, 11.18], [4.2, 1.55, 12.44], [1.55, 4.2, 12.44], [0.0, 0.0, 13.94], [2.88, 2.88, 13.94], [1.55, 1.55, 15.43], [4.2, 4.2, 15.43], [2.88, 0.0, 16.7], [0.0, 2.88, 16.7], [1.33, 4.43, 17.96], [4.43, 1.33, 17.96], [2.88, 2.88, 19.46], [0.0, 0.0, 19.46], [4.43, 4.43, 20.95], [1.33, 1.33, 20.95], [0.01, 2.89, 22.22], [2.85, 5.72, 22.24], [4.25, 1.55, 23.51], [1.49, 4.23, 23.55], [5.71, 17.19, 25.11], [2.91, 2.91, 24.95], [1.72, 1.47, 26.49], [4.03, 4.34, 26.53], [0.09, 3.02, 26.46], [2.88, 5.77, 6.86], [1.17, 10.08, 6.91], [4.6, 7.19, 6.92], [2.87, 8.63, 8.37], [5.75, 5.75, 8.44], [4.41, 10.18, 9.93], [1.34, 7.08, 9.93], [5.75, 8.63, 11.18], [2.88, 11.51, 11.18], [4.2, 7.3, 12.44], [1.55, 9.96, 12.44], [0.0, 5.75, 13.94], [2.88, 8.63, 13.94], [1.55, 7.3, 15.43], [4.2, 9.96, 15.43], [2.88, 5.75, 16.7], [0.0, 8.63, 16.7], [1.33, 10.18, 17.96], [4.43, 7.08, 17.96], [2.88, 8.63, 19.46], [0.0, 5.75, 19.46], [4.43, 10.18, 20.95], [1.33, 7.08, 20.95], [5.69, 8.58, 22.19], [2.89, 11.52, 22.21], [4.23, 7.23, 23.49], [1.55, 9.9, 23.35], [0.07, 5.89, 25.18], [2.86, 8.63, 24.87], [1.8, 7.35, 26.58], [4.21, 10.12, 26.09], [5.64, 8.5, 27.0], [2.88, 11.52, 6.86], [1.17, 15.84, 6.91], [4.6, 12.94, 6.92], [2.87, 14.38, 8.37], [5.75, 11.51, 8.44], [4.41, 15.93, 9.93], [1.34, 12.84, 9.93], [5.75, 14.39, 11.18], [2.88, 17.26, 11.18], [4.2, 13.06, 12.44], [1.55, 15.71, 12.44], [0.0, 11.51, 13.94], [2.88, 14.39, 13.94], [1.55, 13.06, 15.43], [4.2, 15.71, 15.43], [2.88, 11.51, 16.7], [0.0, 14.39, 16.7], [1.33, 15.94, 17.96], [4.43, 12.83, 17.96], [2.88, 14.39, 19.46], [0.0, 11.51, 19.46], [4.43, 15.94, 20.95], [1.33, 12.83, 20.95], [0.05, 14.43, 22.21], [2.89, 0.01, 22.25], [4.2, 13.12, 23.41], [1.54, 15.74, 23.52], [0.17, 11.66, 24.79], [2.91, 14.4, 24.99], [1.73, 12.93, 26.5], [4.03, 15.77, 26.57], [5.74, 14.32, 26.75], [1.13, 10.37, 46.62], [0.12, 12.57, 46.9], [2.76, 8.91, 45.67], [0.04, 8.34, 45.82], [4.52, 12.4, 45.65], [1.2, 4.81, 45.79], [4.85, 10.75, 45.31], [2.04, 6.25, 45.97], [4.39, 9.09, 45.12], [1.56, 7.7, 45.23], [2.64, 12.35, 45.19], [5.49, 4.95, 44.72], [4.3, 8.67, 43.4], [1.43, 7.77, 43.4], [2.62, 11.96, 43.31], [5.51, 4.84, 42.99], [2.07, 10.41, 42.8], [5.04, 6.27, 42.19], [2.68, 8.82, 42.6], [5.6, 7.84, 42.51], [4.19, 12.35, 42.61], [1.38, 4.35, 42.57], [3.0, 5.71, 41.01], [0.13, 11.11, 41.02], [3.0, 8.17, 41.01], [0.13, 8.65, 41.02], [4.64, 4.46, 39.48], [1.76, 12.37, 39.48], [0.46, 7.92, 39.48], [3.34, 8.9, 39.48], [1.09, 6.33, 39.47], [3.97, 10.49, 39.47], [0.5, 4.83, 38.88], [3.38, 11.99, 38.88], [4.6, 7.91, 38.65], [1.72, 8.91, 38.65], [0.4, 4.6, 37.11], [3.28, 12.22, 37.11], [4.5, 7.68, 36.87], [1.62, 9.14, 36.87], [3.91, 6.18, 36.29], [1.03, 10.65, 36.29], [4.54, 4.59, 36.28], [1.66, 12.24, 36.28], [0.36, 8.05, 36.28], [3.24, 8.77, 36.28], [4.88, 10.03, 34.74], [2.0, 6.79, 34.74], [4.88, 12.49, 34.74], [2.0, 4.34, 34.74], [0.81, 8.79, 33.14], [3.63, 8.16, 33.2], [2.3, 12.32, 33.15], [5.16, 4.65, 33.24], [2.94, 10.73, 32.97], [5.72, 6.23, 33.56], [2.39, 9.18, 32.47], [5.25, 7.66, 32.78], [0.67, 12.42, 32.35], [3.58, 4.73, 32.36], [2.37, 8.78, 30.59], [5.25, 7.59, 31.05], [0.58, 12.03, 30.6], [3.45, 4.77, 30.53], [0.14, 10.38, 30.33], [2.94, 6.24, 29.82], [0.52, 8.73, 30.12], [3.78, 7.66, 30.0], [2.22, 12.25, 30.1], [4.98, 4.2, 29.93], [3.78, 10.78, 29.08], [4.91, 8.46, 28.85], [1.13, 1.74, 46.62], [0.12, 3.94, 46.9], [2.76, 0.28, 45.67], [0.04, 16.97, 45.82], [4.52, 3.77, 45.65], [1.2, 13.45, 45.79], [4.85, 2.12, 45.31], [2.04, 14.88, 45.97], [4.39, 0.46, 45.12], [1.56, 16.33, 45.23], [2.64, 3.72, 45.19], [5.49, 13.58, 44.72], [4.3, 0.04, 43.4], [1.43, 16.4, 43.4], [2.62, 3.33, 43.31], [5.51, 13.47, 42.99], [2.07, 1.78, 42.8], [5.04, 14.9, 42.19], [2.68, 0.18, 42.6], [5.6, 16.47, 42.51], [4.19, 3.72, 42.61], [1.38, 12.98, 42.57], [3.0, 14.34, 41.01], [0.13, 2.48, 41.02], [3.0, 16.8, 41.01], [0.13, 0.02, 41.02], [4.64, 13.09, 39.48], [1.76, 3.74, 39.48], [0.46, 16.55, 39.48], [3.34, 0.27, 39.48], [1.09, 14.96, 39.47], [3.97, 1.86, 39.47], [0.5, 13.46, 38.88], [3.38, 3.36, 38.88], [4.6, 16.54, 38.65], [1.72, 0.28, 38.65], [0.4, 13.23, 37.11], [3.28, 3.59, 37.11], [4.5, 16.31, 36.87], [1.62, 0.51, 36.87], [3.91, 14.81, 36.29], [1.03, 2.02, 36.29], [4.54, 13.22, 36.28], [1.66, 3.61, 36.28], [0.36, 16.68, 36.28], [3.24, 0.14, 36.28], [4.88, 1.4, 34.74], [2.0, 15.43, 34.74], [4.88, 3.85, 34.74], [2.0, 12.97, 34.74], [0.83, 0.14, 33.16], [3.64, 16.78, 33.18], [2.32, 3.68, 33.16], [5.14, 13.28, 33.24], [2.94, 2.09, 33.0], [5.74, 14.85, 33.53], [2.4, 0.55, 32.46], [5.27, 16.29, 32.76], [0.71, 3.83, 32.36], [3.56, 13.36, 32.35], [2.37, 0.17, 30.58], [5.28, 16.22, 31.02], [0.61, 3.41, 30.62], [3.43, 13.45, 30.52], [0.12, 1.76, 30.45], [2.98, 14.91, 29.79], [0.51, 0.14, 30.1], [3.81, 16.36, 29.97], [2.26, 3.56, 30.11], [4.93, 12.79, 29.91], [3.87, 2.16, 29.02], [4.92, 17.19, 28.84]], "relaxed_positions_A": [[2.88, 0.01, 6.86], [1.17, 4.33, 6.91], [4.6, 1.44, 6.92], [2.87, 2.88, 8.37], [5.75, 17.26, 8.44], [4.41, 4.42, 9.93], [1.34, 1.33, 9.93], [5.75, 2.88, 11.18], [2.88, 5.75, 11.18], [4.2, 1.55, 12.44], [1.55, 4.2, 12.44], [0.0, 0.0, 13.94], [2.88, 2.88, 13.94], [1.55, 1.55, 15.43], [4.2, 4.2, 15.43], [2.88, 0.0, 16.7], [0.0, 2.88, 16.7], [1.33, 4.43, 17.96], [4.43, 1.33, 17.96], [2.88, 2.88, 19.46], [0.0, 0.0, 19.46], [4.43, 4.43, 20.95], [1.33, 1.33, 20.95], [0.01, 2.89, 22.22], [2.85, 5.72, 22.22], [4.25, 1.54, 23.5], [1.5, 4.23, 23.53], [5.71, 17.18, 25.1], [2.92, 2.91, 24.95], [1.71, 1.47, 26.49], [4.03, 4.35, 26.53], [0.1, 3.04, 26.53], [2.88, 5.77, 6.86], [1.17, 10.08, 6.91], [4.6, 7.19, 6.92], [2.87, 8.63, 8.37], [5.75, 5.75, 8.44], [4.41, 10.18, 9.93], [1.34, 7.08, 9.93], [5.75, 8.63, 11.18], [2.88, 11.51, 11.18], [4.2, 7.3, 12.44], [1.55, 9.96, 12.44], [0.0, 5.75, 13.94], [2.88, 8.63, 13.94], [1.55, 7.3, 15.43], [4.2, 9.96, 15.43], [2.88, 5.75, 16.7], [0.0, 8.63, 16.7], [1.33, 10.18, 17.96], [4.43, 7.08, 17.96], [2.88, 8.63, 19.46], [0.0, 5.75, 19.46], [4.43, 10.18, 20.95], [1.33, 7.08, 20.95], [5.69, 8.58, 22.19], [2.89, 11.52, 22.2], [4.23, 7.23, 23.48], [1.55, 9.91, 23.35], [0.07, 5.9, 25.16], [2.87, 8.63, 24.88], [1.79, 7.34, 26.59], [4.24, 10.12, 26.09], [5.64, 8.48, 27.05], [2.88, 11.52, 6.86], [1.17, 15.84, 6.91], [4.6, 12.94, 6.92], [2.87, 14.38, 8.37], [5.75, 11.51, 8.44], [4.41, 15.93, 9.93], [1.34, 12.84, 9.93], [5.75, 14.39, 11.18], [2.88, 17.26, 11.18], [4.2, 13.06, 12.44], [1.55, 15.71, 12.44], [0.0, 11.51, 13.94], [2.88, 14.39, 13.94], [1.55, 13.06, 15.43], [4.2, 15.71, 15.43], [2.88, 11.51, 16.7], [0.0, 14.39, 16.7], [1.33, 15.94, 17.96], [4.43, 12.83, 17.96], [2.88, 14.39, 19.46], [0.0, 11.51, 19.46], [4.43, 15.94, 20.95], [1.33, 12.83, 20.95], [0.04, 14.42, 22.2], [2.89, 0.01, 22.24], [4.19, 13.11, 23.41], [1.54, 15.74, 23.51], [0.19, 11.67, 24.78], [2.9, 14.39, 24.98], [1.73, 12.94, 26.51], [4.03, 15.77, 26.57], [5.74, 14.33, 26.82], [1.13, 10.38, 46.62], [0.11, 12.57, 46.9], [2.75, 8.92, 45.67], [0.04, 8.34, 45.83], [4.51, 12.4, 45.65], [1.2, 4.82, 45.8], [4.85, 10.75, 45.31], [2.04, 6.25, 45.98], [4.39, 9.09, 45.13], [1.56, 7.7, 45.24], [2.64, 12.35, 45.2], [5.49, 4.95, 44.73], [4.3, 8.67, 43.4], [1.43, 7.77, 43.41], [2.62, 11.96, 43.31], [5.5, 4.84, 43.0], [2.06, 10.41, 42.8], [5.04, 6.27, 42.19], [2.68, 8.82, 42.61], [5.6, 7.84, 42.51], [4.19, 12.35, 42.62], [1.38, 4.35, 42.58], [3.0, 5.71, 41.02], [0.12, 11.11, 41.02], [3.0, 8.17, 41.02], [0.12, 8.65, 41.02], [4.64, 4.46, 39.48], [1.76, 12.37, 39.48], [0.46, 7.92, 39.49], [3.34, 8.9, 39.48], [1.09, 6.33, 39.47], [3.96, 10.49, 39.47], [0.5, 4.83, 38.89], [3.38, 11.99, 38.89], [4.6, 7.91, 38.65], [1.72, 8.92, 38.65], [0.4, 4.6, 37.11], [3.28, 12.22, 37.11], [4.5, 7.68, 36.88], [1.62, 9.15, 36.88], [3.91, 6.18, 36.29], [1.03, 10.65, 36.3], [4.54, 4.59, 36.28], [1.66, 12.24, 36.28], [0.36, 8.05, 36.28], [3.24, 8.77, 36.28], [4.87, 10.03, 34.75], [2.0, 6.8, 34.75], [4.87, 12.49, 34.75], [2.0, 4.34, 34.75], [0.8, 8.8, 33.13], [3.62, 8.16, 33.2], [2.3, 12.33, 33.15], [5.16, 4.65, 33.25], [2.94, 10.74, 32.97], [5.73, 6.23, 33.56], [2.39, 9.19, 32.48], [5.25, 7.66, 32.79], [0.67, 12.42, 32.35], [3.58, 4.73, 32.36], [2.36, 8.78, 30.6], [5.25, 7.59, 31.06], [0.58, 12.04, 30.61], [3.44, 4.77, 30.53], [0.14, 10.38, 30.34], [2.93, 6.24, 29.82], [0.51, 8.73, 30.14], [3.77, 7.66, 30.01], [2.22, 12.25, 30.09], [4.97, 4.19, 29.93], [3.78, 10.77, 29.1], [4.89, 8.47, 28.87], [1.13, 1.74, 46.62], [0.11, 3.94, 46.9], [2.75, 0.28, 45.67], [0.04, 16.97, 45.83], [4.51, 3.77, 45.65], [1.2, 13.45, 45.8], [4.85, 2.12, 45.31], [2.04, 14.88, 45.98], [4.39, 0.46, 45.13], [1.56, 16.33, 45.24], [2.64, 3.72, 45.2], [5.49, 13.58, 44.73], [4.3, 0.04, 43.4], [1.43, 16.4, 43.41], [2.62, 3.33, 43.31], [5.5, 13.48, 43.0], [2.06, 1.78, 42.8], [5.04, 14.9, 42.19], [2.68, 0.19, 42.61], [5.6, 16.47, 42.51], [4.19, 3.72, 42.62], [1.38, 12.98, 42.58], [3.0, 14.35, 41.02], [0.12, 2.48, 41.02], [3.0, 16.8, 41.02], [0.12, 0.02, 41.02], [4.64, 13.09, 39.48], [1.76, 3.74, 39.48], [0.46, 16.55, 39.49], [3.34, 0.27, 39.48], [1.09, 14.97, 39.47], [3.96, 1.86, 39.47], [0.5, 13.46, 38.89], [3.38, 3.36, 38.89], [4.6, 16.54, 38.65], [1.72, 0.28, 38.65], [0.4, 13.23, 37.11], [3.28, 3.59, 37.11], [4.5, 16.31, 36.88], [1.62, 0.51, 36.88], [3.91, 14.81, 36.29], [1.03, 2.02, 36.3], [4.54, 13.22, 36.28], [1.66, 3.61, 36.28], [0.36, 16.69, 36.28], [3.24, 0.14, 36.28], [4.87, 1.4, 34.75], [2.0, 15.43, 34.75], [4.87, 3.86, 34.75], [2.0, 12.97, 34.75], [0.83, 0.15, 33.15], [3.64, 16.78, 33.18], [2.32, 3.69, 33.17], [5.14, 13.28, 33.24], [2.94, 2.1, 33.0], [5.74, 14.85, 33.53], [2.4, 0.55, 32.46], [5.27, 16.29, 32.76], [0.71, 3.83, 32.36], [3.55, 13.37, 32.34], [2.37, 0.17, 30.58], [5.28, 16.21, 31.02], [0.61, 3.4, 30.63], [3.43, 13.45, 30.52], [0.12, 1.76, 30.46], [2.98, 14.92, 29.78], [0.51, 0.14, 30.11], [3.81, 16.35, 29.97], [2.25, 3.57, 30.1], [4.93, 12.8, 29.91], [3.86, 2.15, 29.05], [4.93, 17.19, 28.84]], "largest_force_eV_per_A": 0.043}, "notes_on_the_results": {"known_limit": "Our DFT code often warns that a k-mesh, which is shifted off Γ, lacks the crystal's symmetry. For 107 bulk crystals with that warning, the HSE06 gaps were within 0.1 eV of VASP's. Its effect on the slabs is untested. ", "warnings": ["Cu₂CdGeSe₄'s bare levels, and so the dipole, are those of its partly filled plane, and may be far from a real surface's. So may the line-up, where the crystals hardly bond.", "SrAl₄O₇'s bare levels, and so the dipole, are those of its partly filled plane, and may be far from a real surface's. So may the line-up, where the crystals hardly bond.", "The joined cell has rearranged, moving an atom of Cu in Cu₂CdGeSe₄ by 1.2 Å, and another search could end elsewhere."]}, "run_times": ["structure search with the learned potential PET-MAD and D3 (240 atoms): 647 s on 16 vCPUs (AMD EPYC).", "r²SCAN+rVV10 potentials and edges of a bulk crystal in our DFT code, 2 runs (8 to 24 atoms): 6 to 15 s each on 16 vCPUs (AMD EPYC).", "HSE06 band edges of a bulk crystal in our DFT code, 2 runs (8 to 24 atoms): 15 to 19 s each on 16 vCPUs (AMD EPYC).", "r²SCAN+rVV10 relaxation of a slab in our DFT code, 3 runs (96 to 240 atoms): 168 to 2,476 s each on 16 vCPUs (AMD EPYC, Intel Xeon).", "r²SCAN+rVV10 single point of a slab in our DFT code, 3 runs (96 to 240 atoms): 65 to 1,328 s each on 16 vCPUs (AMD EPYC)."]}